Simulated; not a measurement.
{"series": "Diffusion of Re along grain boundaries of Ru (hcp)", "what_changes": "the boundary", "about": "These values are gathered from the members' own records, and the series may have further members that aren't given here. A pair of members is compared in the methods that have both. The methods disagree on it if two put it in opposite orders, each by more than any stated margin, and it's otherwise too close to tell if one is within that margin. Signs are counted likewise. A percentage is null where the mean size is within the margin. Agreement between methods doesn't show that they're right.", "quantities": [{"quantity": "activation energy in the easiest direction, in eV", "methods_and_checks": ["r²SCAN forms and saddles in the DFT code, from a learned potential's search, with the other methods as single points on those structures, scaled to their own lattices. They're at 0 K, with one defect in a small periodic cell. Each activation energy counts from the lowest state in its own cell, so a boundary that binds the mover can have a higher one than the crystal and still carry more. H, B, C, N and O were made to travel only as interstitials. This sort missed its lab check, of activation energies in metals. Differences between guests in one metal were off by 0.41 eV, or 148% of their measured size. Differences between metals' self-diffusion were off by 0.50 eV, or 54% of their measured size. Most guests' measurements are of the triple product, which includes segregation, and were compared with the route's top over the guest in the perfect crystal. The median of three of our higher-energy boundaries stood for a polycrystal. Each was taken in its easiest direction, though a real polycrystal needs the harder ones too."], "members": [{"member": "(10-11)[1-210] symmetric tilt boundary", "r²SCAN": 3.96, "PBEsol": 4.24, "RPBE": 3.69}, {"member": "(11-22)[1-100] symmetric tilt boundary", "r²SCAN": 3.56, "PBEsol": 3.77, "RPBE": 3.32}, {"member": "(10-12)[1-210] symmetric tilt boundary", "r²SCAN": 3.83, "PBEsol": 4.05, "RPBE": 3.58}, {"member": "(11-21)[1-100] symmetric tilt boundary", "r²SCAN": 3.35, "PBEsol": 3.56, "RPBE": 3.16}, {"member": "Σ7 (21-30)[0001] symmetric tilt boundary", "note": "For Re in place of Ru, with one Ru vacancy, at the boundary: in this narrow cell it can travel through its periodic image, by a closed row of displaced atoms or by leaving a part of itself behind, which is no lone defect's route. Such forms, and the hops whose proposed paths do so, were set aside. ", "r²SCAN": 2.44, "PBEsol": 2.64, "RPBE": 2.28}], "agreement": {"margin": 0.05, "all methods": {"on_each_member's_sign": {"agree": 5, "disagree": 0}, "on_each_pair's_order": {"agree": 10, "disagree": 0}}, "PBEsol against r²SCAN": {"on_each_member's_sign": {"agree": 5, "disagree": 0}, "on_each_pair's_order": {"agree": 10, "disagree": 0}, "mean_difference": 0.224, "mean_absolute_difference_as_percent_of_the_mean_size": 6.5, "mean_absolute_difference_in_changes_between_members_as_percent_of_their_mean_size": 4.8}, "RPBE against r²SCAN": {"on_each_member's_sign": {"agree": 5, "disagree": 0}, "on_each_pair's_order": {"agree": 10, "disagree": 0}, "mean_difference": -0.222, "mean_absolute_difference_as_percent_of_the_mean_size": 6.5, "mean_absolute_difference_in_changes_between_members_as_percent_of_their_mean_size": 8.0}}}, {"quantity": "segregation energy of the lowest state, in eV (negative where it's bound)", "methods_and_checks": ["r²SCAN forms and saddles in the DFT code, from a learned potential's search, with the other methods as single points on those structures, scaled to their own lattices. They're at 0 K, with one defect in a small periodic cell. Each activation energy counts from the lowest state in its own cell, so a boundary that binds the mover can have a higher one than the crystal and still carry more. H, B, C, N and O were made to travel only as interstitials. This sort missed its lab check, of activation energies in metals. Differences between guests in one metal were off by 0.41 eV, or 148% of their measured size. Differences between metals' self-diffusion were off by 0.50 eV, or 54% of their measured size. Most guests' measurements are of the triple product, which includes segregation, and were compared with the route's top over the guest in the perfect crystal. The median of three of our higher-energy boundaries stood for a polycrystal. Each was taken in its easiest direction, though a real polycrystal needs the harder ones too."], "members": [{"member": "(10-11)[1-210] symmetric tilt boundary", "r²SCAN": -0.07, "PBEsol": -0.09, "RPBE": -0.06}, {"member": "(11-22)[1-100] symmetric tilt boundary", "r²SCAN": -0.05, "PBEsol": -0.05, "RPBE": -0.04}, {"member": "(10-12)[1-210] symmetric tilt boundary", "r²SCAN": -0.05, "PBEsol": -0.05, "RPBE": -0.05}, {"member": "(11-21)[1-100] symmetric tilt boundary", "r²SCAN": -0.05, "PBEsol": -0.05, "RPBE": -0.04}, {"member": "Σ7 (21-30)[0001] symmetric tilt boundary", "note": "For Re in place of Ru, with one Ru vacancy, at the boundary: in this narrow cell it can travel through its periodic image, by a closed row of displaced atoms or by leaving a part of itself behind, which is no lone defect's route. Such forms, and the hops whose proposed paths do so, were set aside. ", "r²SCAN": -0.15, "PBEsol": -0.17, "RPBE": -0.13}], "agreement": {"margin": 0.05, "all methods": {"on_each_member's_sign": {"agree": 2, "disagree": 0, "too_close_to_tell": 3}, "on_each_pair's_order": {"agree": 4, "disagree": 0, "too_close_to_tell": 6}}, "PBEsol against r²SCAN": {"on_each_member's_sign": {"agree": 2, "disagree": 0, "too_close_to_tell": 3}, "on_each_pair's_order": {"agree": 4, "disagree": 0, "too_close_to_tell": 6}, "mean_difference": -0.008, "mean_absolute_difference_as_percent_of_the_mean_size": 10.8, "mean_absolute_difference_in_changes_between_members_as_percent_of_their_mean_size": null}, "RPBE against r²SCAN": {"on_each_member's_sign": {"agree": 2, "disagree": 0, "too_close_to_tell": 3}, "on_each_pair's_order": {"agree": 4, "disagree": 0, "too_close_to_tell": 6}, "mean_difference": 0.01, "mean_absolute_difference_as_percent_of_the_mean_size": 13.5, "mean_absolute_difference_in_changes_between_members_as_percent_of_their_mean_size": null}}}, {"quantity": "activation energy in the easiest direction less the perfect crystal's, in eV", "methods_and_checks": ["r²SCAN forms and saddles in the DFT code, from a learned potential's search, with the other methods as single points on those structures, scaled to their own lattices. They're at 0 K, with one defect in a small periodic cell. Each activation energy counts from the lowest state in its own cell, so a boundary that binds the mover can have a higher one than the crystal and still carry more. H, B, C, N and O were made to travel only as interstitials. This sort missed its lab check, of activation energies in metals. Differences between guests in one metal were off by 0.41 eV, or 148% of their measured size. Differences between metals' self-diffusion were off by 0.50 eV, or 54% of their measured size. Most guests' measurements are of the triple product, which includes segregation, and were compared with the route's top over the guest in the perfect crystal. The median of three of our higher-energy boundaries stood for a polycrystal. Each was taken in its easiest direction, though a real polycrystal needs the harder ones too."], "members": [{"member": "(10-11)[1-210] symmetric tilt boundary", "r²SCAN": -1.34, "PBEsol": -1.36, "RPBE": -1.26}, {"member": "(11-22)[1-100] symmetric tilt boundary", "r²SCAN": -1.74, "PBEsol": -1.83, "RPBE": -1.62}, {"member": "(10-12)[1-210] symmetric tilt boundary", "r²SCAN": -1.47, "PBEsol": -1.55, "RPBE": -1.36}, {"member": "(11-21)[1-100] symmetric tilt boundary", "r²SCAN": -1.95, "PBEsol": -2.04, "RPBE": -1.79}, {"member": "Σ7 (21-30)[0001] symmetric tilt boundary", "note": "For Re in place of Ru, with one Ru vacancy, at the boundary: in this narrow cell it can travel through its periodic image, by a closed row of displaced atoms or by leaving a part of itself behind, which is no lone defect's route. Such forms, and the hops whose proposed paths do so, were set aside. ", "r²SCAN": -2.86, "PBEsol": -2.95, "RPBE": -2.67}], "agreement": {"margin": 0.05, "all methods": {"on_each_member's_sign": {"agree": 5, "disagree": 0}, "on_each_pair's_order": {"agree": 10, "disagree": 0}}, "PBEsol against r²SCAN": {"on_each_member's_sign": {"agree": 5, "disagree": 0}, "on_each_pair's_order": {"agree": 10, "disagree": 0}, "mean_difference": -0.074, "mean_absolute_difference_as_percent_of_the_mean_size": 4.0, "mean_absolute_difference_in_changes_between_members_as_percent_of_their_mean_size": 4.3}, "RPBE against r²SCAN": {"on_each_member's_sign": {"agree": 5, "disagree": 0}, "on_each_pair's_order": {"agree": 10, "disagree": 0}, "mean_difference": 0.132, "mean_absolute_difference_as_percent_of_the_mean_size": 7.1, "mean_absolute_difference_in_changes_between_members_as_percent_of_their_mean_size": 7.7}}}, {"quantity": "activation energy of that mover's dilute flux in the easiest direction less the perfect crystal's, in eV (with the segregation energy counted)", "methods_and_checks": ["r²SCAN forms and saddles in the DFT code, from a learned potential's search, with the other methods as single points on those structures, scaled to their own lattices. They're at 0 K, with one defect in a small periodic cell. Each activation energy counts from the lowest state in its own cell, so a boundary that binds the mover can have a higher one than the crystal and still carry more. H, B, C, N and O were made to travel only as interstitials. This sort missed its lab check, of activation energies in metals. Differences between guests in one metal were off by 0.41 eV, or 148% of their measured size. Differences between metals' self-diffusion were off by 0.50 eV, or 54% of their measured size. Most guests' measurements are of the triple product, which includes segregation, and were compared with the route's top over the guest in the perfect crystal. The median of three of our higher-energy boundaries stood for a polycrystal. Each was taken in its easiest direction, though a real polycrystal needs the harder ones too."], "members": [{"member": "(10-11)[1-210] symmetric tilt boundary", "r²SCAN": -1.41, "PBEsol": -1.46, "RPBE": -1.32}, {"member": "(11-22)[1-100] symmetric tilt boundary", "r²SCAN": -1.78, "PBEsol": -1.88, "RPBE": -1.67}, {"member": "(10-12)[1-210] symmetric tilt boundary", "r²SCAN": -1.52, "PBEsol": -1.6, "RPBE": -1.41}, {"member": "(11-21)[1-100] symmetric tilt boundary", "r²SCAN": -1.99, "PBEsol": -2.09, "RPBE": -1.83}, {"member": "Σ7 (21-30)[0001] symmetric tilt boundary", "note": "For Re in place of Ru, with one Ru vacancy, at the boundary: in this narrow cell it can travel through its periodic image, by a closed row of displaced atoms or by leaving a part of itself behind, which is no lone defect's route. Such forms, and the hops whose proposed paths do so, were set aside. ", "r²SCAN": -3.01, "PBEsol": -3.13, "RPBE": -2.79}], "agreement": {"margin": 0.05, "all methods": {"on_each_member's_sign": {"agree": 5, "disagree": 0}, "on_each_pair's_order": {"agree": 10, "disagree": 0}}, "PBEsol against r²SCAN": {"on_each_member's_sign": {"agree": 5, "disagree": 0}, "on_each_pair's_order": {"agree": 10, "disagree": 0}, "mean_difference": -0.09, "mean_absolute_difference_as_percent_of_the_mean_size": 4.6, "mean_absolute_difference_in_changes_between_members_as_percent_of_their_mean_size": 4.4}, "RPBE against r²SCAN": {"on_each_member's_sign": {"agree": 5, "disagree": 0}, "on_each_pair's_order": {"agree": 10, "disagree": 0}, "mean_difference": 0.138, "mean_absolute_difference_as_percent_of_the_mean_size": 7.1, "mean_absolute_difference_in_changes_between_members_as_percent_of_their_mean_size": 8.4}}}]}